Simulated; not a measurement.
{"formula": "BaAu2Ga", "space_group": "Pnma", "property": "plasma frequency and Fermi velocity", "method": {"name": "r²SCAN", "program": "The DFT code and BoltzTraP2 26.3.1", "known_error": "In our tests on 28 metals, its plasma frequencies missed the measured ones by 13% in the median and were mostly too high, most of all in the magnets Fe and FeSn, at 1.7 and 2.6 times the measured."}, "notes": ["BoltzTraP2 interpolated the bands from 1600 irreducible k-points. The sums over the Fermi surface are at 300 K, without spin–orbit coupling. The plasma frequency is Drude's, unscreened. All electrons are taken to have one mean free path λ, which isn't calculated. Correlations that make electrons heavier are left out."], "structure": {"cell": {"a": 8.476, "b": 7.105, "c": 6.468}, "sites": [["Ba", "4c", 0.0219, 0.25, 0.1534], ["Au", "8d", 0.1804, 0.0546, 0.5801], ["Ga", "4c", 0.3601, 0.25, 0.8568]], "relaxed_in": "r²SCAN", "starting_structure": "a guess, made by putting other elements into a known structure and scaling its cell"}, "values": {"plasma_frequency_eV": 2.54, "rms_fermi_velocity_1e5_m_per_s": 4.88, "resistivity_times_mean_free_path_1e-16_ohm_m2": 41.8, "lowest_plasma_frequency_eV": 1.95, "highest_plasma_frequency_eV": 3.18, "resistivity_times_mean_free_path_along_best_axis_1e-16_ohm_m2": 29.4, "resistivity_times_mean_free_path_along_worst_axis_1e-16_ohm_m2": 58.3}, "ground_state": {"method": "r²SCAN", "program": "dft", "energy_above_hull_meV_per_atom": 66, "magnetic_order": "none"}, "notes_on_the_results": {"notes": ["The plasma frequency is 3.18 eV along b, 2.34 along c and 1.95 along a, with a root mean square of 2.54. On their own k-mesh, these sums have 0.25 states per eV and atom at the Fermi level.", "The resistivity times λ is 29.4 × 10⁻¹⁶ Ω m² along b, 48.3 along c and 58.3 along a, with a harmonic mean of 41.8."]}, "run_times": {"this_property": ["r²SCAN single point with band energies, 11 runs (16 atoms, 120 k-points): from 12 s (bands at 45 k-points) to 86 s (bands at 320 k-points) on 16 vCPUs, summing to 7.7 min.", "BoltzTraP2, band interpolation and Boltzmann transport, 5 runs (16 atoms): from 4 s (8 bands, 45 irreducible k-points) to 20 s (10 bands, 1,600 irreducible k-points) on 4 vCPUs (AMD EPYC), summing to 39 s.", "Together these used 2.1 vCPU-hours."]}}